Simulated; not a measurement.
{"step": "SiO* → O* + Si*", "face": "Ir(211)", "method": "r²SCAN+rVV10 single points in two plane-wave PAW programs, our DFT code and VASP 6.6.1 (at 600 eV, mostly on its GW or hard potentials, with real-space projectors and from a rough start in RPBE), on a saddle and the minima on its two sides, as rev-vdW-DF2 made them from a learned potential's path. They share the slab of 72 atoms, the k-mesh and the smearing. Both values are without spin, so that they can be compared. rev-vdW-DF2 found no moment at the saddle, though r²SCAN may have a lower, magnetic state. The minima needn't be the lowest states of the reactants and products, and a star marks what is adsorbed. This tests the programs, and says nothing of the functional's own error.", "bonded": {"before": "O to 2 Ir; Si to 5 Ir", "top": "O to 2 Ir; Si to 3 Ir", "after": "O to 3 Ir; Si to 5 Ir"}, "top_above_the_minimum_before_it_eV": {"our DFT code": 1.163, "VASP": 1.152, "difference": "0.011 eV, 1.0% of their mean size"}, "top_above_the_minimum_after_it_eV": {"our DFT code": 0.395, "VASP": 0.389, "difference": "0.006 eV, 1.5% of their mean size"}, "run_times": ["r²SCAN+rVV10 single point on a slab in our DFT code, with a search for lower electronic states, 3 runs (74 atoms): 200 to 475 s each on 16 vCPUs (AMD EPYC, Intel Xeon)."]}